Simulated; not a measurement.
{"material": "amorphous Mg₅₀Si₅₀ oxynitride with 7% N", "family": "silicate, aluminate and oxynitride glasses", "design": {"Al": 0, "Mg": 50, "Sr": 0, "La": 0, "Y": 0, "Sc": 0, "Ta": 0, "Ti": 0, "nitrogen": 7}, "nominal_atomic_percent": {"Mg": 20.41, "Si": 20.41, "O": 55.03, "N": 4.14}, "method": "One small cell of this glass, which a learned potential quenched from the melt. r²SCAN in the DFT code relaxed the atoms without spin, in a cell whose volume the potential had set, and HSE06 was run on the result. A gap lies between a cell's highest filled and lowest empty levels at Γ, so tail and defect states count. The formation energy is from the elements' crystals and O₂ and N₂ molecules, with no correction. The quench is many orders of magnitude faster than any real melt's, and the glass has no hydrogen or pores, so a deposited film may be denser or lighter. This composition may crystallise, unmix or lose nitrogen when it is really melted.", "check_against_measurements": "None of these values has been checked against measurements.", "atoms_in_the_cell": {"Mg": 16, "N": 2, "O": 45, "Si": 16}, "shows_crystalline_order": false, "formation_energy_ev_per_atom": -2.825, "r2scan_gap_ev": 4.046, "hse06_gap_ev": 5.005, "relaxation": {"converged": true, "steps": 6, "energy_change_ev": -0.073, "largest_force_left_ev_per_angstrom": 0.052}, "structure_from_the_learned_potential": {"cubic_cell_side_angstrom": 9.938, "positions_angstrom": {"Mg": [[0.072, 4.72, 5.584], [4.171, 1.165, 6.846], [8.027, 2.723, 8.861], [6.333, 3.593, 6.704], [1.598, 1.932, 4.318], [1.297, 7.046, 3.519], [4.11, 2.54, 1.895], [2.138, 4.385, 1.551], [4.896, 6.081, 2.051], [7.925, 6.554, 9.899], [5.525, 7.771, 8.618], [6.61, 0.838, 3.594], [0.346, 2.112, 1.032], [1.902, 7.367, 9.889], [9.027, 8.231, 2.116], [9.556, 9.611, 8.945]], "N": [[5.233, 4.795, 3.757], [3.301, 0.175, 1.323]], "O": [[2.448, 8.776, 3.58], [6.33, 3.809, 8.777], [7.138, 2.951, 4.766], [0.235, 3.831, 1.969], [7.134, 8.483, 5.294], [9.473, 9.178, 6.538], [7.706, 4.37, 2.71], [4.385, 8.285, 5.238], [4.397, 4.328, 0.838], [0.859, 8.09, 8.413], [7.328, 7.02, 7.932], [2.435, 2.558, 0.761], [1.029, 0.916, 2.692], [2.951, 3.223, 3.521], [9.911, 2.777, 5.249], [8.127, 1.073, 9.873], [5.45, 9.243, 7.375], [8.307, 8.516, 0.169], [2.678, 0.59, 5.518], [5.813, 9.497, 0.227], [0.032, 5.54, 3.862], [4.162, 5.255, 8.186], [7.955, 4.823, 6.375], [5.908, 2.367, 2.602], [2.841, 5.747, 2.957], [5.957, 6.158, 0.075], [3.795, 7.9, 9.754], [7.87, 2.15, 7.022], [8.379, 0.738, 4.731], [5.541, 0.675, 5.206], [1.666, 4.385, 7.509], [9.724, 6.604, 6.47], [1.892, 7.953, 5.884], [3.044, 5.076, 5.549], [1.048, 0.587, 9.835], [7.58, 9.736, 2.271], [3.411, 1.14, 8.586], [1.557, 5.42, 9.916], [9.529, 8.327, 4.022], [9.231, 5.473, 8.633], [8.937, 6.307, 1.607], [4.915, 8.005, 2.24], [9.921, 3.161, 9.247], [1.114, 8.26, 1.621], [4.281, 3.161, 6.72]], "Si": [[3.3, 4.413, 7.037], [3.575, 4.684, 4.023], [8.638, 9.092, 5.093], [6.436, 3.686, 3.43], [0.617, 7.967, 6.853], [7.365, 9.783, 0.678], [2.929, 8.986, 5.117], [2.588, 1.118, 9.904], [9.201, 4.993, 2.531], [8.422, 2.186, 5.527], [0.687, 4.549, 8.882], [4.453, 8.849, 0.981], [5.692, 9.116, 5.805], [8.381, 6.032, 7.303], [5.214, 4.798, 9.44], [1.906, 9.578, 2.235]]}}, "structure_relaxed_by_dft": {"cubic_cell_side_angstrom": 9.938, "positions_angstrom": {"Mg": [[9.93, 4.706, 5.57], [4.175, 1.149, 6.855], [8.014, 2.715, 8.871], [6.34, 3.578, 6.717], [1.605, 1.914, 4.328], [1.309, 7.055, 3.562], [4.105, 2.522, 1.891], [2.166, 4.396, 1.559], [4.905, 6.102, 2.091], [7.916, 6.558, 9.906], [5.513, 7.785, 8.613], [6.588, 0.824, 3.564], [0.373, 2.136, 1.048], [1.918, 7.392, 9.863], [9.04, 8.242, 2.104], [9.578, 9.629, 8.945]], "N": [[5.234, 4.795, 3.763], [3.321, 0.196, 1.321]], "O": [[2.462, 8.772, 3.569], [6.337, 3.827, 8.789], [7.112, 2.942, 4.792], [0.251, 3.856, 1.973], [7.119, 8.469, 5.278], [9.459, 9.173, 6.527], [7.723, 4.336, 2.729], [4.367, 8.259, 5.261], [4.398, 4.346, 0.859], [0.877, 8.109, 8.377], [7.314, 7.01, 7.93], [2.431, 2.574, 0.75], [1.034, 0.91, 2.698], [2.949, 3.222, 3.523], [9.889, 2.765, 5.239], [8.13, 1.06, 9.857], [5.448, 9.252, 7.354], [8.329, 8.512, 0.153], [2.674, 0.56, 5.542], [5.825, 9.478, 0.197], [0.038, 5.552, 3.869], [4.176, 5.26, 8.19], [7.984, 4.796, 6.409], [5.912, 2.371, 2.596], [2.852, 5.755, 2.985], [5.952, 6.177, 0.09], [3.794, 7.933, 9.726], [7.865, 2.123, 7.026], [8.355, 0.728, 4.721], [5.506, 0.647, 5.166], [1.682, 4.353, 7.543], [9.698, 6.604, 6.447], [1.865, 7.914, 5.829], [3.036, 5.064, 5.562], [1.053, 0.616, 9.828], [7.571, 9.724, 2.243], [3.452, 1.146, 8.6], [1.576, 5.442, 9.934], [9.508, 8.325, 4.012], [9.254, 5.522, 8.646], [8.913, 6.305, 1.625], [4.923, 8.02, 2.218], [9.9, 3.193, 9.267], [1.128, 8.275, 1.606], [4.29, 3.152, 6.722]], "Si": [[3.312, 4.406, 7.055], [3.578, 4.673, 4.034], [8.618, 9.084, 5.085], [6.429, 3.68, 3.441], [0.601, 7.958, 6.828], [7.372, 9.767, 0.649], [2.923, 8.971, 5.108], [2.592, 1.141, 9.894], [9.204, 4.997, 2.546], [8.404, 2.17, 5.523], [0.695, 4.57, 8.907], [4.457, 8.856, 0.963], [5.681, 9.108, 5.788], [8.384, 6.032, 7.317], [5.219, 4.811, 9.465], [1.926, 9.586, 2.23]]}}, "run_times": ["a learned potential's quench at 7 K/ps in LAMMPS, 4 melts to a run, 4 runs (397 to 401 atoms): 4,661 to 5,885 s each on 4 vCPUs (AMD EPYC).", "a learned potential's quench of 6 small cells in LAMMPS (83 atoms): 233 s on 4 vCPUs (AMD EPYC).", "r²SCAN relaxation, 6 runs (79 to 83 atoms): 23 to 38 s each on 16 vCPUs (AMD EPYC).", "r²SCAN single point, 6 runs (79 to 83 atoms): 5 to 12 s each on 16 vCPUs (AMD EPYC, Intel Xeon).", "HSE06 single point, 6 runs (79 to 83 atoms): 13 to 26 s each on 16 vCPUs (AMD EPYC, Intel Xeon)."]}